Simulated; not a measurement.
{"formula": "Gd6OsO12", "space_group": "R-3", "property": "magnetic ground state among collinear orders", "method": {"name": "r²SCAN", "program": "dft", "known_error": "On compounds whose moments are Gd's in our tests, it told rightly whether a magnet has a net moment or is an antiferromagnet in 74 of 88, and gave a net moment to 14 of the 68 antiferromagnets. Its competing phases and elements may have used any of our builds. Put on one zero, their energies agreed within 0.13 meV per atom in nine of ten, but about one magnetic run in fifty ended in another state."}, "notes": ["The moments are spins alone, and a site's is that within a sphere whose radius is about 0.4 of its atom's shortest bond. That holds only a third to three quarters of a 4d or 5d ion's spin.", "A label such as O2 counts that element's sites, in the structure's order.", "The values with spin–orbit coupling rest on a further run, with no atom moved and the spins started along c. All the others leave it out.", "The magnetic orders were compared without spin–orbit coupling, which is strong on Os, and can change which is lowest."], "caution": "Some of these results are doubtful; see the notes after them.", "structure": {"cell": {"a": 9.894, "c": 9.461}, "sites": [["Gd", "18f", 0.0445, 0.2556, 0.6452], ["Os", "3a", 0, 0, 0], ["O", "18f", 0.0343, 0.2246, 0.4017], ["O", "18f", 0.0405, 0.1826, 0.8906]], "relaxed_in": "r²SCAN", "starting_structure": "a guess, made by putting other elements into another crystal's structure, and relaxing or resizing it with learned potentials"}, "values": {"magnetic_order": "ferrimagnetic", "kind_of_order_is_decided_in_this_method": false, "net_moment_μB_per_formula_unit": 16.0, "magnetisation_T": 0.7, "site_moments_μB": {"Gd": [6.83, -6.82], "Os": 0.91, "O2": [0.09, 0.06]}, "with_spin_orbit": {"sizes_of_spin_moments_μB": {"Gd": 6.8, "Os": 0.86}, "net_spin_moment_μB_per_formula_unit": 15.85}, "without_it_on_the_same_k_points": {"sizes_of_spin_moments_μB": {"Gd": 6.83, "Os": 0.91}, "net_spin_moment_μB_per_formula_unit": 16.0}, "list_of_orders": [{"order": "spins opposed in 1/3 of the Os–Os pairs at 6.52 Å, 1/3 of the Gd–Gd pairs at 3.61 Å, 27% at 3.65 Å and 2/3 at 4.05 Å", "energy_meV_per_magnetic_atom": -3.9}, {"order": "spins opposed in 1/3 of the Os–Os pairs at 6.52 Å, 2/3 of the Gd–Gd pairs at 3.61 Å, 53% at 3.65 Å and 2/3 at 4.05 Å", "energy_meV_per_magnetic_atom": -3.6}, {"order": "the ground state's order (spins opposed in none of the Os–Os pairs at 6.52 Å, 2/3 of the Gd–Gd pairs at 3.61 Å, 53% at 3.65 Å and 2/3 at 4.05 Å)", "energy_meV_per_magnetic_atom": -3.0}, {"order": "parallel spins", "energy_meV_per_magnetic_atom": 0}, {"order": "spins opposed in all of the Os–Os pairs at 6.52 Å, all of the Gd–Gd pairs at 3.61 Å, 2/5 at 3.65 Å and none at 4.05 Å", "energy_meV_per_magnetic_atom": 1.0}, {"order": "Gd opposed to Os", "energy_meV_per_magnetic_atom": 6.9}]}, "ground_state": {"method": "r²SCAN", "program": "dft", "energy_above_hull_meV_per_atom": 0}, "notes_on_the_results": {"notes": ["By their coarse meshes of k-points, the list's energies can be several meV off.", "The magnetic order is undecided, since the lowest states are too close to rank with confidence. One of them has opposed spins and no net moment, and the values are for another. Gd spins are opposed in 2/3 of the Gd–Gd pairs at 3.61 Å and in 53% at 3.65 Å.", "This is the lowest state found from 18 collinear starts. The list's distances and energies, per Gd or Os atom, are from rougher runs with fewer k-points, on the structure to which parallel spins first relaxed. With the two compared states relaxed and with the full k-points, this state lies 3.2 meV per Gd or Os atom below parallel spins. The order that is lowest in the list ends 0.2 meV per Gd or Os atom above this one. The gap depends on the order: in r²SCAN and on the same k-points, another state, with opposed spins and no net moment, has a gap that is 0.10 eV wider. The list leaves out further states, from −2.9 up.", "Parallel spins gain 7.2 meV per Gd or Os atom by a distortion that changes the crystal's symmetry, to which an opposed order led, and the comparison allows for that.", "In its magnetic order, a distortion strains the crystal by up to 0.7% and shifts atoms by up to 0.04 Å, which is averaged out in the structure that is given. Before that averaging, 1/3 of Gd has 7 O at 2.22 to 2.72 Å, 1/3 has 7 O at 2.23 to 2.62 Å and 1/3 has 7 O at 2.22 to 2.67 Å; Os has 6 O (4 at 1.92 and 2 at 1.99 Å).", "Without a U, the gap in r²SCAN of a compound with moments on an open d shell can be several times too narrow."]}}